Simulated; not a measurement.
{"reaction": "TaH3Br2 + BH3 → TaH4Br + BH2Br", "what": "Exchange of ligands in the gas: Br on Ta changes places with H on the B of BH3.", "about": "One reaction of two uncharged molecules in the gas. The first is a precursor for atomic layer or chemical vapour deposition, a fragment of one or the product of its earlier exchanges, and the other a co-reactant, etchant, by-product or radical that it may meet. Such reactions run where doses overlap, and are only analogues of those on a surface. The reaction was listed by rule, so the same pair may react faster in another way, and its molecules may never have been made. Each is taken as a monomer, though some, such as BH3 and many of Al's, dimerise. Formulas show which atoms are joined, and no multiple bonds.", "method": {"program": "PySCF 2.15.1, in Gaussian basis sets with density fitting. Elements beyond Kr have scalar-relativistic core potentials, and lighter ones no relativity.", "search": "The learned potential OrbMol-v2 searched each molecule's shapes, conformers and spins. It sought the path from random guesses with the bonds half made, and by drawing the free molecules together, and followed each saddle down on both sides. Isomers of one complex are taken to interconvert freely.", "structures": "The lowest few forms of each molecule and the lowest path's saddles were relaxed in ωB97X-D3(BJ), in def2-TZVP with def2-SVP on C and H. So were that path's intermediates, and the reactants' complex and the deepest one where the potential binds them by over 34 kJ/mol, in one whole spin. That functional also gave the harmonic vibrations (by finite differences), the dipoles, the Mayer bond orders and the Hirshfeld charges, whose free atoms are spherical, spin-restricted Hartree–Fock ones.", "energies": "Single points on those structures in def2-TZVPD, with no counterpoise correction. ωB97M-V is the main method, and each molecule has the spin that is lowest in it. Open shells are unrestricted, and so is a singlet saddle, pair's complex or molecule with a partly filled d shell, where ωB97X-D3(BJ) finds that lower. Those states were tested for stability only in that functional, from which the others start. The d⁰ molecules of Cr, Ru and Os were tested too, unless a doubt says otherwise, but are taken as open shells only where all four functionals prefer that by 8 kJ/mol or more, since exact exchange favours it. Other singlet molecules are restricted and untested. r²SCAN has no exact exchange, and usually puts barriers too low. Spin–orbit coupling is left out, but for the levels of free O, OH and halogen atoms, which are from separate first-order PBE0 runs in our DFT code.", "CCSD(T)": "On restricted Hartree–Fock orbitals with a frozen core, in def2-TZVPP, plus MP2's change on going to def2-QZVPP. It isn't extrapolated to a complete basis. Transition metals' outer s and p shells, and the d shells of Ga to Br and In to I, are correlated in these valence bases with no counterpoise correction, which overbinds their saddles and complexes (by up to 26 kJ/mol, or 39%, in a few tests in MP2).", "thermal_terms": "Ideal gases at 1 bar, of rigid rotors with unscaled harmonic vibrations, each in one conformer. The entropy of modes under about 100 cm⁻¹ is damped by Grimme's formula. All the methods share these terms.", "rates": "Transition-state theory from the free reactants over each saddle, with Eckart's tunnelling. That is in series with their meeting, as hard spheres 5 Å across, and with the products' parting, by detailed balance with such a meeting (or for a single product, with its falling apart at kT/h). They're forward rates, in the limit of high pressure, with any complex in a steady state. An error of 10 kJ/mol changes one eightfold at 300 °C. The shared entropies' error can be tenfold too, and isn't in the spread."}, "known_errors": ["Against measurements on small molecules, ωB97M-V missed three of our five marks. Its reaction enthalpies are off by 7 kJ/mol on average (8%) in 27 cases with no transition metal, which passed, and by 20 (24%) in 14 with one, which missed. Its 16 rates of abstraction are off threefold on average, which passed. Its 12 other rates are off twentyfold, and their changes between like cases by 106%, which missed. The worst are its only two of transition metals: Ti(NMe2)4 with NH3 is ten million times too slow, for no known reason, and Fe(CO)4 with H2, which changes spin, 20,000 times too fast. Its 20 activation energies are off by 7 kJ/mol (42%), which missed. In that order CCSD(T), which lacks that Ti case, is off by 6%, 16%, elevenfold, eightfold and 21%. Four more cases have no calculated rate. Nearly all the rates are of silanes and germanes, and none is of Mo, W, Ru, Rh or Ir, nor of an exchange between centres, a silylation, an addition to an oxo or a transfer of O.", "In 47 random cases with a rate, most of them small, a separate search from other random starts gave one over ten times higher in 1 (2%), by 300,000 times, and over ten times lower in 2.", "DFT refines only the potential's lowest saddle for a stage, unless that fails. "], "molecules": {"TaH3Br2": {"spin": "singlet", "reacting_bonds": ["Ta–Br 2.40 Å, order 1.21"], "charges_e": ["Ta +0.46"], "dipole_D": 1.37, "symmetry_number": 2}, "BH3": {"spin": "singlet", "reacting_bonds": ["B–H 1.20 Å, order 0.98"], "charges_e": ["B +0.18"], "dipole_D": 0.0, "symmetry_number": 6}, "TaH4Br": {"spin": "singlet", "reacting_bonds": ["Ta–H 1.76 Å, order 0.97"], "charges_e": ["Ta +0.56"], "dipole_D": 1.39, "symmetry_number": 4}, "BH2Br": {"spin": "singlet", "reacting_bonds": ["B–Br 1.89 Å, order 1.34"], "charges_e": ["B +0.15"], "dipole_D": 0.66, "symmetry_number": 2}}, "reaction_enthalpy_at_298_K_kJ_mol": {"ωB97M-V": 110.7, "PW6B95-D3(BJ)": 116.4, "PBE0-D3(BJ)": 115.0, "r²SCAN-D4": 118.5, "CCSD(T)": 127.0, "range": "16.3 kJ/mol, 14% of their mean size", "signs": "agree"}, "of_which_zero_point_kJ_mol": -4.7, "reaction_entropy_at_298_K_J_mol_K": 18.3, "ωB97M-V_reaction_free_energy_at_1_bar_kJ_mol": {"100 °C": 103.6, "200 °C": 101.4, "300 °C": 99.0, "400 °C": 96.6}, "paths": [{"whole_spin": "singlet", "tries": 64, "path": "The lowest found. A lower one may exist.", "stages": [{"no_barrier": "On the potential the free reactants can fall together into the products' complex with no barrier. ωB97X-D3(BJ) single points at 23 places on that approach, from +1 to -84 kJ/mol over those molecules in their lowest spins, show none over 4 kJ/mol, though one between two of them wouldn't show, and that functional and basis tend to bind more than ωB97M-V does."}], "lowest_complexes_found": [{"what": "the reactants' complex", "enthalpy_over_the_free_reactants_at_298_K_kJ_mol": {"ωB97M-V": -196.7, "PW6B95-D3(BJ)": -218.2, "PBE0-D3(BJ)": -222.0, "r²SCAN-D4": -219.1, "range": "25.3 kJ/mol, 12% of their mean size", "signs": "agree"}, "entropy_at_298_K_J_mol_K": -164.4, "parting": ["Ta–Br 2.44 Å, order 1.16", "B–H 1.27 Å, order 0.62"], "forming": ["Ta–H 2.00 Å, order 0.32", "B–Br 3.60 Å, order 0.00"], "other_bonds_between_the_two": ["Ta–B 2.20 Å, order 0.66", "Ta–H 2.00 Å, order 0.32", "H–B 1.27 Å, order 0.60"], "charge_on_the_first_reactants_atoms_e": 0.05}]}], "rates": {"no_saddle": "The methods enter only by the reaction's free energy, so their agreement says nothing of the rate's error.", "°C": [100, 200, 300, 400], "log10_rate_constant_cm3_per_molecule_and_s": {"ωB97M-V": [-24.1, -20.7, -18.5, -16.9], "PW6B95-D3(BJ)": [-24.9, -21.3, -19.0, -17.4], "PBE0-D3(BJ)": [-24.7, -21.2, -18.9, -17.3], "r²SCAN-D4": [-25.2, -21.6, -19.2, -17.5], "CCSD(T)": [-26.4, -22.5, -20.0, -18.2], "range": [2.3, 1.8, 1.5, 1.3]}, "ωB97M-V_log10_chance_per_collision": [-14.9, -11.5, -9.4, -7.9], "ωB97M-V_limited_at_300_°C_by": "the products' parting, so this is only a ceiling, and the need to line up can make the real rate far lower"}, "doubts": ["Some of these results are doubtful; see the notes after them."], "notes_on_the_results": {"doubts": ["At 100 °C and 1 bar a complex's free energy in ωB97M-V is 135 kJ/mol under both the free reactants' and the products'. So once collisions have cooled it the pair can be held there, and the products may come far more slowly than this rate, which counts only free reactants."]}, "run_times": ["search over shapes, conformers and spins, with the learned potential OrbMol-v2, 4 runs (4 to 6 atoms): 12 to 20 s each on 4 vCPUs (AMD EPYC).", "ωB97X-D3(BJ) relaxations and vibrations, and single points in four functionals, in PySCF, 3 runs (6 atoms): 131 to 179 s each on 8 vCPUs (AMD EPYC).", "search for forms with the ligands in other places, with the learned potential OrbMol-v2, 2 runs (6 atoms): 25 s each on 4 vCPUs (AMD EPYC).", "ωB97X-D3(BJ) relaxations and vibrations, and single points in four functionals, in PySCF, 3 runs (4 to 6 atoms): 14 to 162 s each on 4 vCPUs (AMD EPYC, Intel Xeon).", "search for a reaction's path, with the learned potential OrbMol-v2 (10 atoms): 149 s on 16 vCPUs (AMD EPYC).", "ωB97X-D3(BJ) single points along a path, in PySCF (10 atoms): 158 s on 8 vCPUs (AMD EPYC).", "ωB97X-D3(BJ) relaxation of a complex, its vibrations, and single points in four functionals, in PySCF (10 atoms): 478 s on 8 vCPUs (Intel Xeon).", "CCSD(T) in a triple-zeta basis, and MP2 in that and a quadruple-zeta one, in PySCF, 2 runs (6 atoms): 78 to 277 s each on 8 vCPUs (AMD EPYC).", "CCSD(T) in a triple-zeta basis, and MP2 in that and a quadruple-zeta one, in PySCF, 2 runs (4 atoms): 5 to 48 s each on 4 vCPUs (AMD EPYC)."]}